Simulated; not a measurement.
{"material": "amorphous Si₆₂Al₃₈ oxide", "family": "silicate, aluminate and oxynitride glasses", "design": {"Al": 38, "Mg": 0, "Sr": 0, "La": 0, "Y": 0, "Sc": 0, "Ta": 0, "Ti": 0, "nitrogen": 0}, "nominal_atomic_percent": {"Si": 22.06, "Al": 13.52, "O": 64.41}, "method": "One small cell of this glass, which a learned potential quenched from the melt. r²SCAN in the DFT code relaxed the atoms without spin, in a cell whose volume the potential had set, and HSE06 was run on the result. A gap lies between a cell's highest filled and lowest empty levels at Γ, so tail and defect states count. The formation energy is from the elements' crystals and O₂ and N₂ molecules, with no correction. The quench is many orders of magnitude faster than any real melt's, and the glass has no hydrogen or pores, so a deposited film may be denser or lighter. This composition may crystallise or unmix when it is really melted.", "check_against_measurements": "None of these values has been checked against measurements.", "atoms_in_the_cell": {"Al": 10, "O": 51, "Si": 18}, "shows_crystalline_order": false, "formation_energy_ev_per_atom": -2.956, "r2scan_gap_ev": 4.725, "hse06_gap_ev": 5.834, "relaxation": {"converged": true, "steps": 12, "energy_change_ev": -0.114, "largest_force_left_ev_per_angstrom": 0.063}, "structure_from_the_learned_potential": {"cubic_cell_side_angstrom": 10.377, "positions_angstrom": {"Al": [[4.362, 1.647, 2.8], [5.206, 1.577, 8.413], [10.171, 5.147, 7.464], [7.324, 6.758, 7.784], [7.197, 8.146, 2.452], [1.378, 6.195, 4.733], [2.129, 3.081, 2.325], [9.048, 0.217, 1.836], [3.429, 9.405, 4.368], [9.456, 8.33, 7.149]], "O": [[0.285, 0.145, 2.333], [4.561, 0.536, 4.218], [8.73, 3.646, 4.408], [4.401, 6.983, 9.78], [4.358, 8.044, 4.855], [6.825, 10.022, 5.296], [5.268, 1.182, 6.727], [0.832, 3.393, 3.422], [2.378, 9.788, 5.689], [0.597, 8.957, 7.62], [7.06, 3.633, 0.508], [3.902, 3.475, 2.946], [4.171, 9.479, 10.107], [6.236, 8.933, 1.256], [9.406, 2.499, 0.004], [2.049, 2.898, 0.614], [9.155, 8.809, 5.509], [0.423, 4.889, 5.684], [6.238, 6.917, 6.479], [2.517, 5.452, 0.43], [0.872, 5.736, 8.705], [2.595, 1.407, 2.703], [8.19, 9.585, 3.051], [0.971, 1.768, 8.847], [2.017, 0.298, 0.415], [4.592, 5.849, 1.927], [7.007, 5.538, 8.953], [8.328, 1.983, 2.301], [1.958, 7.855, 10.036], [8.047, 8.749, 8.295], [2.662, 9.288, 2.784], [6.698, 7.511, 3.936], [6.215, 2.969, 8.496], [9.135, 4.433, 1.822], [5.102, 5.504, 4.504], [8.771, 0.985, 8.364], [9.609, 3.546, 7.894], [1.625, 7.311, 5.948], [6.343, 0.258, 9.45], [6.523, 2.093, 4.372], [8.323, 6.995, 1.884], [2.59, 5.562, 3.71], [8.592, 10.074, 0.273], [3.629, 1.647, 9.126], [10.24, 5.859, 3.533], [8.919, 1.021, 4.672], [9.039, 6.559, 7.289], [3.2, 8.476, 7.842], [4.829, 4.468, 10.072], [5.157, 0.988, 1.412], [0.199, 6.402, 0.856]], "Si": [[2.22, 1.687, 9.915], [8.317, 9.858, 4.69], [6.321, 4.19, 9.51], [5.794, 0.871, 5.282], [8.466, 3.195, 1.077], [1.342, 6.34, 10.106], [10.195, 4.286, 4.25], [8.105, 2.225, 3.988], [5.6, 7.036, 4.99], [9.524, 6.003, 1.971], [4.088, 5.139, 3.311], [9.796, 2.226, 8.79], [7.985, 10.174, 9.176], [3.415, 8.242, 9.42], [1.952, 8.686, 6.778], [5.452, 10.074, 0.48], [4.108, 5.714, 0.371], [1.846, 0.072, 2.018]]}}, "structure_relaxed_by_dft": {"cubic_cell_side_angstrom": 10.377, "positions_angstrom": {"Al": [[4.316, 1.622, 2.789], [5.135, 1.516, 8.392], [10.273, 5.201, 7.432], [7.331, 6.352, 7.596], [7.223, 8.186, 2.447], [1.426, 6.204, 4.674], [2.091, 3.065, 2.335], [9.045, 0.264, 1.931], [3.443, 9.367, 4.361], [9.428, 8.401, 7.225]], "O": [[0.275, 0.122, 2.414], [4.583, 0.508, 4.186], [8.705, 3.69, 4.502], [4.428, 6.968, 9.771], [4.397, 7.995, 4.779], [6.811, 10.021, 5.364], [5.148, 1.128, 6.708], [0.727, 3.401, 3.349], [2.429, 9.769, 5.698], [0.633, 8.919, 7.602], [7.004, 3.477, 0.501], [3.878, 3.442, 2.924], [4.155, 9.472, 10.089], [6.208, 8.919, 1.263], [9.505, 2.735, 0.083], [2.054, 2.885, 0.639], [9.14, 8.821, 5.553], [0.459, 4.902, 5.629], [6.23, 6.773, 6.401], [2.557, 5.426, 0.396], [0.99, 5.788, 8.623], [2.549, 1.393, 2.756], [8.138, 9.639, 3.114], [0.949, 1.797, 8.884], [1.983, 0.3, 0.458], [4.645, 5.793, 1.878], [7.068, 5.343, 8.925], [8.355, 2.054, 2.378], [1.977, 7.83, 10.065], [8.175, 8.996, 8.345], [2.657, 9.256, 2.783], [6.76, 7.404, 3.88], [6.179, 2.881, 8.443], [8.88, 4.573, 1.92], [5.098, 5.438, 4.448], [8.717, 1.215, 8.467], [9.65, 3.655, 7.917], [1.681, 7.297, 5.892], [6.307, 0.285, 9.46], [6.523, 2.105, 4.44], [8.496, 7.23, 1.814], [2.588, 5.549, 3.599], [8.543, 10.287, 0.355], [3.589, 1.636, 9.139], [10.241, 5.895, 3.507], [8.913, 1.042, 4.733], [9.051, 6.568, 7.286], [3.219, 8.416, 7.831], [4.82, 4.419, 10.018], [5.117, 0.967, 1.414], [0.201, 6.204, 0.779]], "Si": [[2.198, 1.676, 9.944], [8.304, 9.877, 4.757], [6.294, 4.046, 9.5], [5.757, 0.858, 5.295], [8.436, 3.253, 1.133], [1.392, 6.309, 10.077], [10.164, 4.329, 4.22], [8.101, 2.257, 4.069], [5.618, 6.963, 4.907], [9.522, 6.066, 1.945], [4.097, 5.098, 3.243], [9.818, 2.369, 8.866], [7.996, 10.342, 9.227], [3.42, 8.212, 9.414], [1.981, 8.656, 6.765], [5.439, 10.063, 0.475], [4.138, 5.68, 0.329], [1.829, 0.051, 2.053]]}}, "run_times": ["a learned potential's quench at 7 K/ps in LAMMPS, 4 melts to a run, 4 runs (399 atoms): 2,968 to 4,269 s each on 4 vCPUs (AMD EPYC, Intel Xeon).", "a learned potential's quench of 6 small cells in LAMMPS (79 atoms): 224 s on 4 vCPUs (AMD EPYC).", "r²SCAN relaxation, 6 runs (76 to 84 atoms): 34 to 65 s each on 16 vCPUs (AMD EPYC, Intel Xeon).", "r²SCAN single point, 6 runs (76 to 84 atoms): 4 to 8 s each on 16 vCPUs (AMD EPYC).", "HSE06 single point, 6 runs (76 to 84 atoms): 15 to 19 s each on 16 vCPUs (AMD EPYC)."]}